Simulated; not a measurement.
{"film": "amorphous In–Ga–Zn oxide (In:Ga:Zn = 3:1:1)", "defect": "one added F", "series": "Added F atoms in amorphous In–Ga–Zn oxide (In:Ga:Zn = 3:1:1), from site to site", "method": "Plane-wave PAW DFT in our DFT code, at the one k-point (¼, ¼, ¼) and at the film's own fixed lattice. r²SCAN found the structures, with the middle of a smooth cutoff at 330 eV in the searches and then at 540 eV. HSE06, DD-PBE0 and HISS are single points at those structures, at 510 eV. DD-PBE0 has 1/ε∞ = 0.26 of exact exchange, by the film's calculated ε∞, and HISS is a double range-separated hybrid. An even number of electrons was relaxed without spin, and then tested for a lower magnetic state in r²SCAN, but not in the hybrids. \"HSE06, relaxed\" is no single point, but has each structure converged again in HSE06. At each charge DFT relaxed starting structures about the site. Where a first round of those gave a form of the wanted sort, with an even number of electrons, a learned potential proposed more. The lowest form of that sort was taken, which needn't be the lowest in the cell. Where hops were searched, it then settled, step by step, into any lower minimum that it reaches with its charge kept, either over less than 0.2 eV or, if that minimum is no hop away, by a way no higher than its lowest hop. The film wasn't annealed about it. Only the ion F⁻ was searched, between the film's atoms or in the place of an O that it pushes out. The first starts lay within about 3.5 Å of the chosen O, and were followed wherever they relaxed to. A hop moves the defect by over 1.5 Å, or changes which anions are bonded to each other. It keeps its charge all the way, and in r²SCAN has a barrier back of at least 0.15 eV. Ways on which the charge leaves for a band weren't aimed at, and don't count. A move of under 2.5 Å counts only if the ion both loses a metal and gains one. Changing places with an O was hardly searched. A hop may only cross the void that it's in, and leaving that can take several times as much, so the lowest doesn't show how mobile it is. A hop's barrier is r²SCAN's highest saddle over the start, with no zero-point energy or correction for images. Where it has several, those within 0.1 eV of that one were tested too, and some lower ones, as where its prefactor is large. Its rate adds the waiting time over any of them that lengthens the wait by a quarter or more in some method. An untested one may still be the slowest. A rate is along that one way, and counts no time in any minimum but the start. A hop's end may fall further. A single hop may be undone, so these aren't the activation energies of diffusion. Climbing-image nudged elastic bands (NEBs) ran towards the likeliest neighbouring minima. A saddle was sought at each hump, and any that converged was relaxed down both sides, until saddles, or NEBs with no hump, joined the two ends, or a few rounds had run. The lowest hops found are given, with each sort of end in turn. Rates are from harmonic transition-state theory with quantum modes and no thermal expansion, times Skodje and Truhlar's tunnelling factor for a parabolic barrier. A prefactor is one saddle's rate divided by exp(−barrier/kT), so it includes the zero-point energy, which the barrier leaves out. Every method's rate has r²SCAN's prefactor, in which any other mode within 15 cm⁻¹ of zero counts as 15. The modes are the whole cell's, at the lower cutoff. Structures and charges are r²SCAN's. A way that was still unjoined after a few rounds of NEBs was dropped, unless those put it under every joined hop, in which case more were run. In, Ga and Zn count as bonded to O, F or N within 2.65, 2.35 and 2.5 Å, and to Cl within 0.35 more. Two anions are bonded within 2.1 Å, or 2.3 with Cl. A metal's count of O leaves out an added O₂. Its bond to O is broken or made if it passes that length by 0.15 Å on both sides.", "film's_making": "The film is modelled by 8 cubic, periodic and stoichiometric cells of 168 atoms, with no surface and no hydrogen of their own. A learned potential cooled each from a melt, at 10 K/ps from 1,900 to 700 K, at no pressure. r²SCAN relaxed the cells to zero pressure, though a cube keeps a shear stress of about 1 GPa, and aged them: it put a vacancy (neutral, and +2) or a proton at each O, or a hydride beside each metal atom, relaxed, undid that and relaxed again, and kept any form that was over 0.04 eV lower with no O–O or metal–metal bond. A wider search can still find lower ones. A sputtered or ALD film isn't made so, and its structure may differ.", "known_errors": "At 14 sites of seven such defects in two compositions, r²SCAN's search was repeated with about twice the starts and paths. Two, of F and Cl in an O's place, found lower starts and hadn't ended. Of the others' 14 lowest barriers, eight stayed within 0.05 eV, and six fell, by 3 to 23%, so a lower hop is often missed. Converged again in cells four times as large, in r²SCAN at the lower cutoff, 13 barriers moved by 0.06 eV (root mean square; 4% of their mean), and one of them by about 20%. Another, which moves 26 atoms, didn't converge there. At the same structures, 94 r²SCAN barriers, none of them O₂'s, differed in VASP by 0.05 eV (root mean square; 4% of their mean), and the oxide ion's by 9%. Against the RPA at the same structures, 131 barriers of F, Cl, N₂ and the oxide ion differed by 8% in r²SCAN, 4% in HSE06, 5% in DD-PBE0 and 14% in HISS (root mean squares, over their mean of 1.3 eV). These defects' prefactors weren't tested, and nor was the harmonic approximation.", "lab_check": "We know of no measured barrier or rate that is surely this defect's, so these values are unchecked.", "cell": {"atoms": "In42 Ga14 Zn14 O98", "side_Å": 12.91, "film's_density_g/cm³": 6.27}, "site": "cell 2, site 159, an O that was chosen at random, apart from its cell's others", "charges": [{"charge": "−1", "start": {"it_is": "a fluoride ion", "its_anions": [{"atom": "F", "its_metals_(and_how_many_O_each_has)": "In at 2.15 Å (5 O), In at 2.27 Å (6 O), In at 2.38 Å (5 O)", "Bader_charge_e": -0.8}]}, "search": "21 relaxations at neighbouring places, 27 NEBs and 20 saddles, some of which may be the same", "hops": [{"hop": "F moves to another place", "its_move_Å": 3.87, "its_metals": {"kept": "none", "lost": "In3", "gained": "In2"}, "saddles_on_the_way": 2, "film's_change": {"furthest_move": "F by 3.87 Å", "move_over_0.5_Å": "1 F, 3 O and 1 Zn", "bonds_broken": "2 In–O and 1 Zn–O", "bonds_made": "1 In–O and 1 Zn–O"}, "saddle": {"its_unstable_mode_moves_most": "F", "its_anions": [{"atom": "F", "its_metals_(and_how_many_O_each_has)": "In at 2.09 Å (6 O), In at 2.30 Å (6 O), In at 2.45 Å (6 O)", "Bader_charge_e": -0.8}], "atoms_within_3.5_Å_of_the_moving_F_xyz": "F 0.00 0.00 0.00; In -2.05 0.26 -0.30; In 0.70 -1.56 -1.54; O -0.78 -0.10 -2.21; O 0.62 0.39 2.25; O 1.97 -1.40 0.40; In 0.16 -1.74 1.72; Zn 2.33 0.44 1.22; O -1.73 -0.76 1.94; O -1.72 2.08 0.86; O -0.20 -2.96 -0.04; In 0.26 2.88 0.80; O 1.93 0.26 -2.45; O 2.25 2.32 0.48; O -2.59 -1.69 -1.21; In -1.25 1.22 2.90", "imaginary_wavenumber_cm⁻¹": 64}, "end": {"it_is": "a fluoride ion", "its_anions": [{"atom": "F", "its_metals_(and_how_many_O_each_has)": "In at 2.01 Å (4 O), In at 2.09 Å (6 O)", "Bader_charge_e": -0.79}]}, "end_over_the_start_eV": {"r²SCAN": 0.8, "HSE06": 0.77, "DD-PBE0": 0.79, "HISS": 0.88, "HSE06, relaxed": 0.76}, "barrier_eV": {"r²SCAN": 0.97, "HSE06": 1.06, "DD-PBE0": 1.07, "HISS": 1.24, "HSE06, relaxed": 1.05}, "barrier's_range_across_methods": {"eV": 0.27, "percent_of_their_mean": 25}, "zero-point_change_eV": -0.05, "rates": {"100 °C": {"prefactor_THz": 55.0, "log10_of_the_rate_per_second": {"r²SCAN": 0.6, "HSE06": -0.5, "DD-PBE0": -0.7, "HISS": -3.0, "HSE06, relaxed": -0.5}, "range_in_decades": 3.6}, "250 °C": {"prefactor_THz": 48.0, "log10_of_the_rate_per_second": {"r²SCAN": 4.3, "HSE06": 3.5, "DD-PBE0": 3.4, "HISS": 1.7, "HSE06, relaxed": 3.5}, "range_in_decades": 2.6}, "400 °C": {"prefactor_THz": 46.0, "log10_of_the_rate_per_second": {"r²SCAN": 6.4, "HSE06": 5.8, "DD-PBE0": 5.7, "HISS": 4.4, "HSE06, relaxed": 5.8}, "range_in_decades": 2.0}}}, {"hop": "F moves to another place", "its_move_Å": 4.29, "its_metals": {"kept": "none", "lost": "In3", "gained": "InGaZn2"}, "saddles_on_the_way": 2, "film's_change": {"furthest_move": "F by 4.29 Å", "move_over_0.5_Å": "1 F, 3 O and 1 Zn", "bonds_broken": "1 In–O and 2 Zn–O", "bonds_made": "2 In–O, 2 Ga–O and 1 Zn–O"}, "saddle": {"its_unstable_mode_moves_most": "F", "its_anions": [{"atom": "F", "its_metals_(and_how_many_O_each_has)": "Zn at 1.95 Å (3 O), In at 2.05 Å (5 O), Zn at 2.45 Å (5 O)", "Bader_charge_e": -0.79}], "atoms_within_3.5_Å_of_the_moving_F_xyz": "F 0.00 0.00 0.00; Zn 0.25 -0.65 -1.83; In 0.16 1.24 1.62; O -0.28 -2.25 -0.87; Zn -2.33 0.72 -0.24; O -1.22 0.68 -2.13; O -1.77 0.28 1.87; O 0.54 2.57 -0.06; O 1.35 -1.07 2.06; Ga -1.97 -1.52 1.61; In 0.94 -2.82 0.89; O 3.15 0.57 -0.05; O -2.99 -1.33 0.02; In -0.56 2.71 -1.86; O -2.07 2.76 -0.14; Zn 2.47 2.39 -0.40", "imaginary_wavenumber_cm⁻¹": 112}, "end": {"it_is": "a fluoride ion", "its_anions": [{"atom": "F", "its_metals_(and_how_many_O_each_has)": "Zn at 2.02 Å (4 O), In at 2.06 Å (4 O), Ga at 2.13 Å (4 O), Zn at 2.36 Å (4 O)", "Bader_charge_e": -0.79}]}, "end_over_the_start_eV": {"r²SCAN": 0.76, "HSE06": 0.85, "DD-PBE0": 0.86, "HISS": 1.05, "HSE06, relaxed": 0.83}, "barrier_eV": {"r²SCAN": 1.3, "HSE06": 1.34, "DD-PBE0": 1.35, "HISS": 1.5, "HSE06, relaxed": 1.34}, "barrier's_range_across_methods": {"eV": 0.19, "percent_of_their_mean": 14}, "zero-point_change_eV": -0.03, "rates": {"100 °C": {"prefactor_THz": 21.0, "log10_of_the_rate_per_second": {"r²SCAN": -4.3, "HSE06": -4.8, "DD-PBE0": -4.9, "HISS": -6.9, "HSE06, relaxed": -4.7}, "range_in_decades": 2.6}, "250 °C": {"prefactor_THz": 19.0, "log10_of_the_rate_per_second": {"r²SCAN": 0.7, "HSE06": 0.4, "DD-PBE0": 0.3, "HISS": -1.1, "HSE06, relaxed": 0.4}, "range_in_decades": 1.9}, "400 °C": {"prefactor_THz": 19.0, "log10_of_the_rate_per_second": {"r²SCAN": 3.5, "HSE06": 3.3, "DD-PBE0": 3.1, "HISS": 2.1, "HSE06, relaxed": 3.3}, "range_in_decades": 1.4}}}], "barriers_of_the_other_hops_that_were_found,_in_r²SCAN_at_the_lower_cutoff_eV": [1.39, 2.5], "notes": ["r²SCAN's search also met a minimum 0.32 eV under the start, with the defect 3.7 Å away and 17 of the atoms moved by over 0.5 Å. That may be a gain of the film's own."]}], "note_on_the_runs": "A run of rough relaxations has up to four, with the time of all and the steps of the longest.", "run_times": ["rough r²SCAN relaxations of a search, in our DFT code, 6 runs (169 atoms): 306 to 1,119 s each on 4 vCPUs (AMD EPYC, Intel Xeon).", "rough r²SCAN bands, with their saddles and descents, in our DFT code, 27 runs (169 atoms): 303 to 4,383 s each on 4 vCPUs (AMD EPYC, AMD EPYC 9755, Intel Xeon).", "r²SCAN saddle search and single point, in our DFT code, 2 runs (169 atoms): 283 to 289 s each on 8 vCPUs (AMD EPYC 9755).", "single points in HSE06, DD-PBE0, HISS, with the search for lower states, in our DFT code, 4 runs (169 atoms): 40 to 44 s each on one H100.", "HSE06 saddle search and single point, in our DFT code, 2 runs (169 atoms): 30 to 35 s each on one H100.", "r²SCAN relaxation and single point, in our DFT code, 2 runs (169 atoms): 273 to 455 s each on 8 vCPUs (AMD EPYC 9755).", "HSE06 relaxation and single point, in our DFT code, 2 runs (169 atoms): 23 to 25 s each on one H100.", "the whole cell's rough r²SCAN force constants, by finite differences, in our DFT code, 3 runs (169 atoms): 199 to 201 s each on one H100."]}